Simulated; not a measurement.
{"subject": "Diffusion of Ta along the coincidence interface of Rh(111) with Si-terminated 3C-SiC(111)", "series": ["Solutes and the host's own atoms diffusing along the coincidence interface of Rh(111) with Si-terminated 3C-SiC(111), in which the moving element changes", "Diffusion of Ta along interfaces of Rh (fcc), in which the liner or cap changes"], "method": "Plane-wave PAW r²SCAN, at a cutoff of 450 eV, with no spin–orbit coupling, zero-point energy, tunnelling or entropy. The periodic cell has 156 sites and one defect, 9.3 Å from its images. Its size is fixed, as are the atoms at its second interface, 15.2 Å away through the Rh and 10.2 Å on the other side. The perfect crystal's cell has 108 sites, and meshes that are about as dense. A learned potential proposed the defect's forms and the hops between them, some of several atoms at once, from 4.5 Å into the Rh, where heights are negative, to 1.0 Å beyond the interface. The guest wasn't tried on the sites of the SiC or inside that, where it may lie lower. An optimiser of ours then relaxed on r²SCAN's forces the forms that might be lowest, and the forms and saddles of the lowest routes, aiming at 0.03 eV/Å, on 6 k-points and with a Gaussian smearing of 0.25 eV. Those runs had no spin. It passed by those of the host's hops that the potential, corrected by the case's DFT results, put about 0.3 eV or more under their route's top. Hops in which atoms pass from site to site in a ring round the cell were left out. Each relaxed hop was traced from end to end, in steps that move no atom by more than about 1 Å, so a short one may have no points but its ends and its top. No frequencies were calculated. Each energy is a single point on 33 k-points, with a search for lower electronic states, extrapolated from a smearing of 0.15 eV. There the program solves a few k-points and interpolates to the rest, and the search's trials take a coarser mesh. The other methods are such single points on r²SCAN's deciding structures, on 33 k-points, scaled to their own volume of Rh: PBEsol (390 eV, lengths × 0.9943) and RPBE (390 eV, lengths × 1.0142). Lengths, charges and moments are r²SCAN's. A route is a chain of hops that carries Ta on without end, at least partly along the named direction, and its migration barrier is its highest point over that defect's lowest form. A guest and its vacancy or extra atom travel together, within about half the cell's width, so routes on which they part are left out. Each activation energy counts from the lowest state in its own cell, so where the interface binds the mover it can have a higher one than the crystal and still carry more. An activation energy adds the cost of forming that defect from the lowest state of Ta in the same cell, with the host's atoms taken from or given to the perfect crystal.", "known_errors": "In random cases without a gap, a second search, twice as hard and on another potential, changed the easiest direction's value by 0.03 eV on average (2% of the mean value), and by over 0.1 eV in 4 of 32, and the other direction's by 0.02 eV on average (1% of the mean value), and by over 0.1 eV in 3 of 32. In tests, mostly of metals' grain boundaries, a new search in a cell of about twice the area changed the easiest direction's value by 0.15 eV on average (8% of the mean value), and by over 0.1 eV in 7 of 12, and the other direction's by 0.13 eV on average (6% of the mean value), and by over 0.1 eV in 3 of 11. One ordered boundary or interface at 0 K isn't a real one, which is more disordered and has many routes.", "lab_check": "This sort missed its lab check, of activation energies along wires' interfaces. Differences between liners or caps were off by 0.39 eV, or 128% of their measured size. Real liners and caps are often amorphous, and ours are crystals.", "clean_interface": {"method": "r²SCAN", "surface_cells_of_wire_and_partner": [4, 3], "angle_between_their_shortest_lattice_vectors_deg": 30.0, "wire_strain_percent": 0, "partner_principal_strains_percent": [0.7, 0.7], "wire_thickness_A": 15.2, "partner_thickness_A": 10.2, "wire_atoms_in_a_full_layer": 12, "wire_atoms_added_at_the_interface": 0, "wires_outer_layers": [{"atoms": 12, "spacing_from_the_partners_first_layer_A": 2.18}], "pairs_across_the_interface": {"Rh-C": {"shortest_A": 2.6, "within_2.62_A": {"pairs_per_nm2": 4.0, "mean_A": 2.6}}, "Rh-Si": {"shortest_A": 2.37, "within_3.04_A": {"pairs_per_nm2": 24.0, "mean_A": 2.56}}}, "work_of_separation_J_m2": 4.39, "work_of_parting_one_layer_within_the_wire_J_m2": 3.78, "found_by": "learned potentials' searches over translations and the number of the wire's atoms, with the lowest forms relaxed in r²SCAN. The orientation and termination were chosen, and the interface was kept sharp."}, "in_the_perfect_crystal": [{"defect": "Ta on a site", "searched": {"PET-MAD": {"starts": 5, "forms": 1}, "r²SCAN": {"forms": 1}}, "forms": [{"form": "A", "Ta": {"neighbours_A": {"Rh": [2.69, 2.69, 2.69, 2.69, 2.69, 2.69, 2.69, 2.69, 2.69, 2.69, 2.69, 2.69]}, "next_atom_beyond_those_A": 3.8, "Voronoi_volume_A3": 13.7, "from_the_nearest_Rh_site_A": 0.0, "Bader_charge_e": 1.62}, "over_the_lowest_form_eV": {"r²SCAN": 0.0}}], "lowest_form_over_the_lowest_state_of_Ta_here_eV": {"r²SCAN": 0.0, "PBEsol": 0.0, "RPBE": 0.0}}, {"defect": "Ta in place of Rh, with one Rh vacancy", "searched": {"PET-MAD": {"starts": 20, "forms": 7, "paths": 21}, "r²SCAN": {"forms": 5, "paths": 2, "further_tops_looked_at": 3}}, "forms": [{"form": "A", "Ta": {"neighbours_A": {"Rh": [2.67, 2.67, 2.67, 2.67, 2.69, 2.69, 2.7, 2.7, 2.7, 2.71, 2.71, 2.74]}, "next_atom_beyond_those_A": 3.77, "Voronoi_volume_A3": 13.8, "from_the_nearest_Rh_site_A": 0.05, "Bader_charge_e": 1.63}, "emptiest_Rh_site_before_it_was_emptied": {"neighbours_A": {"Rh": [2.69, 2.69, 2.69, 2.69, 2.69, 2.69, 2.69, 2.69, 2.69, 2.69, 2.69, 2.69]}, "next_atom_beyond_those_A": 3.8, "Voronoi_volume_A3": 13.7}, "nearest_atom_to_that_site_now_A": 2.63, "Ta_to_that_A": 5.33, "over_the_lowest_form_eV": {"r²SCAN": 0.0}}, {"form": "B", "Ta": {"neighbours_A": {"Rh": [2.69, 2.69, 2.69, 2.69, 2.69, 2.69, 2.69, 2.69, 2.69, 2.69, 2.69, 2.69]}, "next_atom_beyond_those_A": 3.8, "Voronoi_volume_A3": 13.8, "from_the_nearest_Rh_site_A": 0.0, "Bader_charge_e": 1.63}, "emptiest_Rh_site_before_it_was_emptied": {"neighbours_A": {"Rh": [2.69, 2.69, 2.69, 2.69, 2.69, 2.69, 2.69, 2.69, 2.69, 2.69, 2.69, 2.69]}, "next_atom_beyond_those_A": 3.8, "Voronoi_volume_A3": 13.7}, "nearest_atom_to_that_site_now_A": 2.62, "Ta_to_that_A": 7.11, "over_the_lowest_form_eV": {"r²SCAN": 0.07}}, {"form": "C", "Ta": {"neighbours_A": {"Rh": [2.63, 2.63, 2.63, 2.63, 2.69, 2.69, 2.72, 2.72, 2.72, 2.72, 2.74]}, "next_atom_beyond_those_A": 3.7, "Voronoi_volume_A3": 14.8, "from_the_nearest_Rh_site_A": 0.08, "Bader_charge_e": 1.62}, "emptiest_Rh_site_before_it_was_emptied": {"neighbours_A": {"Rh": [2.69, 2.69, 2.69, 2.69, 2.69, 2.69, 2.69, 2.69, 2.69, 2.69, 2.69, 2.69]}, "next_atom_beyond_those_A": 3.8, "Voronoi_volume_A3": 13.7}, "nearest_atom_to_that_site_now_A": 2.6, "Ta_to_that_A": 2.6, "over_the_lowest_form_eV": {"r²SCAN": 0.15}}, {"form": "D", "Ta": {"neighbours_A": {"Rh": [2.68, 2.68, 2.68, 2.68, 2.69, 2.69, 2.69, 2.69, 2.69, 2.69, 2.71, 2.71]}, "next_atom_beyond_those_A": 3.79, "Voronoi_volume_A3": 13.8, "from_the_nearest_Rh_site_A": 0.0, "Bader_charge_e": 1.62}, "emptiest_Rh_site_before_it_was_emptied": {"neighbours_A": {"Rh": [2.69, 2.69, 2.69, 2.69, 2.69, 2.69, 2.69, 2.69, 2.69, 2.69, 2.69, 2.69]}, "next_atom_beyond_those_A": 3.8, "Voronoi_volume_A3": 13.7}, "nearest_atom_to_that_site_now_A": 2.64, "Ta_to_that_A": 4.65, "over_the_lowest_form_eV": {"r²SCAN": 0.18}}], "lowest_form_over_the_lowest_state_of_Ta_here_eV": {"r²SCAN": 1.7, "PBEsol": 1.94, "RPBE": 1.59}, "main_hops": [{"hop": 1, "between_forms": ["C", "C"], "atoms_that_move_A": [["Ta", 2.52]], "Ta_at_the_top": {"neighbours_A": {"Rh": [2.45, 2.45, 2.45, 2.45, 2.92, 2.92, 2.92, 2.92]}, "next_atom_beyond_those_A": 3.52, "Voronoi_volume_A3": 17.2, "Bader_charge_e": 1.61}, "top_over_its_two_ends_eV": {"r²SCAN": [1.72, 1.72]}, "top_over_the_lowest_form_eV": {"r²SCAN": 1.88}}, {"hop": 2, "between_forms": ["C", "D"], "atoms_that_move_A": [["Rh", 2.62]], "Rh_at_the_top": {"neighbours_A": {"Rh": [2.46, 2.47, 2.47, 2.47, 2.88, 2.89, 2.9, 2.93]}, "next_atom_beyond_those_A": 3.48, "Voronoi_volume_A3": 17.2, "Bader_charge_e": 0.06}, "top_over_its_two_ends_eV": {"r²SCAN": [1.86, 1.83]}, "top_over_the_lowest_form_eV": {"r²SCAN": 2.01}}], "lowest_route_in_any_direction": {"hops_in_a_repeat": 7, "repeat_A": 2.69, "highest_hop": 2, "migration_barrier_eV": {"r²SCAN": 2.01, "PBEsol": 2.12, "RPBE": 1.86}}}, {"defect": "Ta as an interstitial, or on a site beside an interstitial Rh atom", "not_calculated": "The learned potential put this defect's forms, and any routes that it found, over 1 eV above another's."}], "at_the_interface": [{"defect": "Ta on a site", "searched": {"PET-MAD": {"starts": 20, "forms": 4}, "r²SCAN": {"forms": 2}}, "forms": [{"form": "A", "Ta": {"height_A": -3.24, "neighbours_A": {"Rh": [2.64, 2.65, 2.66, 2.67, 2.69, 2.7, 2.7, 2.71, 2.71, 2.71, 2.74, 2.74]}, "next_atom_beyond_those_A": 3.73, "Voronoi_volume_A3": 13.8, "from_the_nearest_Rh_site_A": 0.06, "Bader_charge_e": 1.62}, "over_the_lowest_form_eV": {"r²SCAN": 0.0}}, {"form": "B", "Ta": {"height_A": -3.21, "neighbours_A": {"Rh": [2.66, 2.66, 2.66, 2.67, 2.68, 2.68, 2.69, 2.69, 2.69, 2.74, 2.74, 2.74]}, "next_atom_beyond_those_A": 3.81, "Voronoi_volume_A3": 13.8, "from_the_nearest_Rh_site_A": 0.11, "Bader_charge_e": 1.62}, "over_the_lowest_form_eV": {"r²SCAN": 0.06}}], "lowest_form_over_the_lowest_state_of_Ta_here_eV": {"r²SCAN": 0.0, "PBEsol": 0.0, "RPBE": 0.0}}, {"defect": "Ta in place of Rh, with one Rh vacancy", "searched": {"PET-MAD": {"starts": 96, "forms": 64, "paths": 135}, "r²SCAN": {"forms": 14, "paths": 12, "further_tops_looked_at": 12}}, "forms": [{"form": "A", "Ta": {"height_A": -3.21, "neighbours_A": {"Rh": [2.65, 2.65, 2.65, 2.7, 2.7, 2.7, 2.7, 2.7, 2.7, 2.74, 2.74, 2.74]}, "next_atom_beyond_those_A": 3.81, "Voronoi_volume_A3": 13.9, "from_the_nearest_Rh_site_A": 0.12, "Bader_charge_e": 1.65}, "emptiest_Rh_site_before_it_was_emptied": {"height_A": -3.33, "neighbours_A": {"Rh": [2.66, 2.66, 2.66, 2.68, 2.68, 2.68, 2.69, 2.69, 2.69, 2.7, 2.7, 2.7]}, "next_atom_beyond_those_A": 3.77, "Voronoi_volume_A3": 13.6}, "nearest_atom_to_that_site_now_A": 2.6, "Ta_to_that_A": 5.37, "over_the_lowest_form_eV": {"r²SCAN": 0.0}}, {"form": "B", "Ta": {"height_A": -3.22, "neighbours_A": {"Rh": [2.66, 2.66, 2.66, 2.68, 2.68, 2.69, 2.73, 2.73, 2.73, 2.74, 2.74, 2.74]}, "next_atom_beyond_those_A": 3.81, "Voronoi_volume_A3": 13.9, "from_the_nearest_Rh_site_A": 0.11, "Bader_charge_e": 1.65}, "emptiest_Rh_site_before_it_was_emptied": {"height_A": -3.33, "neighbours_A": {"Rh": [2.66, 2.66, 2.66, 2.68, 2.68, 2.68, 2.69, 2.69, 2.69, 2.7, 2.7, 2.7]}, "next_atom_beyond_those_A": 3.77, "Voronoi_volume_A3": 13.6}, "nearest_atom_to_that_site_now_A": 2.6, "Ta_to_that_A": 5.37, "over_the_lowest_form_eV": {"r²SCAN": 0.03}}, {"form": "C", "Ta": {"height_A": -3.24, "neighbours_A": {"Rh": [2.59, 2.61, 2.64, 2.65, 2.7, 2.72, 2.72, 2.73, 2.75, 2.76, 2.77]}, "next_atom_beyond_those_A": 3.61, "Voronoi_volume_A3": 14.9, "from_the_nearest_Rh_site_A": 0.11, "Bader_charge_e": 1.61}, "emptiest_Rh_site_before_it_was_emptied": {"height_A": -3.33, "neighbours_A": {"Rh": [2.66, 2.66, 2.66, 2.68, 2.68, 2.68, 2.69, 2.69, 2.69, 2.7, 2.7, 2.7]}, "next_atom_beyond_those_A": 3.77, "Voronoi_volume_A3": 13.6}, "nearest_atom_to_that_site_now_A": 2.59, "Ta_to_that_A": 2.59, "over_the_lowest_form_eV": {"r²SCAN": 0.29}}, {"form": "D", "Ta": {"height_A": -3.22, "neighbours_A": {"Rh": [2.59, 2.63, 2.64, 2.67, 2.67, 2.68, 2.71, 2.72, 2.73, 2.76, 2.77]}, "next_atom_beyond_those_A": 3.74, "Voronoi_volume_A3": 14.8, "from_the_nearest_Rh_site_A": 0.14, "Bader_charge_e": 1.61}, "emptiest_Rh_site_before_it_was_emptied": {"height_A": -3.29, "neighbours_A": {"Rh": [2.65, 2.66, 2.66, 2.68, 2.68, 2.69, 2.69, 2.69, 2.7, 2.71, 2.71, 2.79]}, "next_atom_beyond_those_A": 3.77, "Voronoi_volume_A3": 13.8}, "nearest_atom_to_that_site_now_A": 2.6, "Ta_to_that_A": 2.6, "over_the_lowest_form_eV": {"r²SCAN": 0.44}}, {"form": "E", "Ta": {"height_A": -3.23, "neighbours_A": {"Rh": [2.63, 2.65, 2.68, 2.69, 2.69, 2.69, 2.7, 2.71, 2.71, 2.72, 2.73, 2.74]}, "next_atom_beyond_those_A": 3.72, "Voronoi_volume_A3": 13.8, "from_the_nearest_Rh_site_A": 0.09, "Bader_charge_e": 1.62}, "emptiest_Rh_site_before_it_was_emptied": {"height_A": -1.13, "neighbours_A": {"Si": [2.37], "Rh": [2.65, 2.67, 2.68, 2.68, 2.68, 2.69, 2.69, 2.69, 2.71]}, "next_atom_beyond_those_A": 3.26, "Voronoi_volume_A3": 14.1}, "nearest_atom_to_that_site_now_A": 2.39, "Ta_to_that_A": 4.56, "over_the_lowest_form_eV": {"r²SCAN": 0.51}}], "lowest_form_over_the_lowest_state_of_Ta_here_eV": {"r²SCAN": 1.19, "PBEsol": 1.43, "RPBE": 1.16}, "main_hops": [{"hop": 1, "between_forms": ["C", "D"], "atoms_that_move_A": [["Ta", 2.5]], "Ta_at_the_top": {"height_A": -3.2, "neighbours_A": {"Rh": [2.44, 2.45, 2.46, 2.51, 2.81, 2.84, 2.95, 2.97]}, "next_atom_beyond_those_A": 3.37, "Voronoi_volume_A3": 17.0, "Bader_charge_e": 1.63}, "top_over_its_two_ends_eV": {"r²SCAN": [1.65, 1.5]}, "top_over_the_lowest_form_eV": {"r²SCAN": 1.94}}, {"hop": 2, "between_forms": ["one that isn't listed", "one that isn't listed"], "atoms_that_move_A": [["Rh", 2.49]], "Rh_at_the_top": {"height_A": -2.13, "neighbours_A": {"Rh": [2.44, 2.45, 2.53, 2.54, 2.72, 2.78]}, "next_atom_beyond_those_A": 3.07, "Voronoi_volume_A3": 17.3, "Bader_charge_e": -0.02}, "top_over_the_lowest_form_eV": {"r²SCAN": 2.0}}, {"hop": 3, "between_forms": ["one that isn't listed", "one that isn't listed"], "atoms_that_move_A": [["Rh", 2.41]], "Rh_at_the_top": {"height_A": -1.17, "neighbours_A": {"Si": [2.33], "Rh": [2.39, 2.5, 2.51, 2.81, 2.87]}, "next_atom_beyond_those_A": 3.24, "Voronoi_volume_A3": 17.6, "Bader_charge_e": -0.38, "moment_muB": 0.37}, "top_over_the_lowest_form_eV": {"r²SCAN": 2.01}}, {"hop": 4, "between_forms": ["C", "E"], "atoms_that_move_A": [["Rh", 2.58]], "Rh_at_the_top": {"height_A": -2.12, "neighbours_A": {"Rh": [2.46, 2.47, 2.48, 2.48, 2.81, 2.89, 2.92, 2.94]}, "next_atom_beyond_those_A": 3.42, "Voronoi_volume_A3": 17.1, "Bader_charge_e": 0.02}, "top_over_its_two_ends_eV": {"r²SCAN": [1.79, 1.56]}, "top_over_the_lowest_form_eV": {"r²SCAN": 2.08}}], "lowest_route_along_[-101]": {"hops_in_a_repeat": 19, "repeat_A": {"[-101]": 5.37, "[1-21]": 0.0}, "highest_hop": 4, "migration_barrier_eV": {"r²SCAN": 2.08, "PBEsol": 2.19, "RPBE": 1.9}}, "lowest_route_along_[1-21]": {"hops_in_a_repeat": 19, "repeat_A": {"[-101]": 2.69, "[1-21]": 4.65}, "highest_hop": 4, "migration_barrier_eV": {"r²SCAN": 2.08, "PBEsol": 2.19, "RPBE": 1.9}}}, {"defect": "Ta as an interstitial, or on a site beside an interstitial Rh atom", "not_calculated": "The learned potential put this defect's forms, and any routes that it found, over 1 eV above another's."}], "result": {"in the perfect crystal": {"carried_in_r²SCAN_by": "Ta in place of Rh, with one Rh vacancy", "activation_energy_eV": {"r²SCAN": 3.71, "PBEsol": 4.05, "RPBE": 3.45}}, "along [-101]": {"carried_in_r²SCAN_by": "Ta in place of Rh, with one Rh vacancy", "activation_energy_eV": {"r²SCAN": 3.27, "PBEsol": 3.62, "RPBE": 3.06}}, "along [1-21]": {"carried_in_r²SCAN_by": "Ta in place of Rh, with one Rh vacancy", "activation_energy_eV": {"r²SCAN": 3.27, "PBEsol": 3.62, "RPBE": 3.06}}, "segregation_energy_eV_negative_if_bound": {"r²SCAN": -0.11, "PBEsol": -0.12, "RPBE": -0.12}, "easiest_top_over_the_lowest_state_in_the_perfect_crystal_eV": {"r²SCAN": 3.16, "PBEsol": 3.5, "RPBE": 2.94}, "easiest_direction_less_the_perfect_crystal_eV": {"r²SCAN": -0.44, "PBEsol": -0.44, "RPBE": -0.39}, "agreement": "The methods agree on the sign. In r²SCAN, PBEsol and RPBE the activation energy is lower along the interface. They span 0.05 eV, or 11% of the largest.", "with_the_segregation_energy_counted": {"about": "That difference plus the segregation energy is the change in the activation energy of the flux of Ta, while it's dilute and in equilibrium with the perfect crystal. A strongly bound one soon fills its sites, and then gains less.", "easiest_direction_less_the_perfect_crystal_eV": {"r²SCAN": -0.55, "PBEsol": -0.56, "RPBE": -0.51}, "agreement": "The methods agree on the sign. In r²SCAN, PBEsol and RPBE that flux has a lower activation energy along the interface. They span 0.05 eV, or 9% of the largest."}, "log10_rates": {"about": "The common logarithm of (kT/h) exp(−E/kT), per second, with that activation energy as E. The prefactor is assumed, and entropies and correlation are left out, so it may be off by a few powers of ten.", "at_100_C": {"easiest direction": {"r²SCAN": -31.3, "PBEsol": -36.0, "RPBE": -28.4, "spread": 7.6}, "perfect crystal": {"r²SCAN": -37.2, "PBEsol": -41.8, "RPBE": -33.7, "spread": 8.1}}, "at_400_C": {"easiest direction": {"r²SCAN": -11.3, "PBEsol": -14.0, "RPBE": -9.8, "spread": 4.2}, "perfect crystal": {"r²SCAN": -14.6, "PBEsol": -17.2, "RPBE": -12.7, "spread": 4.5}}}}, "structures": {"of": "Ta in place of Rh, with one Rh vacancy, at the interface, relaxed in r²SCAN", "cell_A": [[8.0618, 4.6545, 0.0], [-8.0618, 4.6545, 0.0], [0.0, 0.0, 25.4217]], "interface_at_z_A": 12.71, "symbols": "Si Si Si C C C Si Si Si C C C Si Si Si C C C Rh Rh Rh Rh Rh Rh Rh Rh Rh Rh Rh Rh Si Si Si C C C Si Si Si C C C Si Si Si C C C Si Si Si C C C Si Si Si C C C Si Si Si C C C Si Si Si C C C Si Si Si C C C Si Si Si C C C Rh Rh Rh Rh Rh Rh Rh Rh Rh Rh Rh Rh Rh Rh Rh Rh Rh Rh Rh Rh Rh Rh Rh Rh Rh Rh Rh Rh Rh Rh Rh Rh Rh Rh Rh Rh Rh Rh Rh Rh Rh Rh Rh Rh Rh Rh Rh Rh Rh Rh Rh Rh Rh Rh Rh Rh Rh Rh Rh Rh Rh Rh Rh Rh Rh Rh Rh Rh Rh Rh Ta", "lowest_form_A": [[2.69, 1.55, 21.38], [2.68, 4.65, 21.38], [-0.0, 3.11, 21.38], [3.58, 3.1, 22.02], [0.89, 1.55, 22.0], [0.89, 4.65, 21.87], [-0.0, 6.2, 21.38], [-0.01, 9.3, 21.38], [-2.69, 7.76, 21.38], [0.89, 7.76, 22.02], [-1.8, 6.2, 22.0], [-1.8, 9.31, 21.87], [5.37, 6.2, 21.38], [5.37, 9.3, 21.38], [2.68, 7.76, 21.38], [6.27, 7.76, 22.02], [3.58, 6.2, 22.0], [3.58, 9.31, 21.87], [0.89, 4.65, 23.93], [2.23, 2.31, 23.86], [-0.44, 2.33, 23.86], [0.88, 0.01, 23.86], [-1.8, 9.31, 23.93], [-0.46, 6.97, 23.86], [-3.12, 6.98, 23.86], [-1.8, 4.66, 23.86], [3.58, 9.31, 23.93], [4.92, 6.97, 23.86], [2.25, 6.98, 23.86], [3.57, 4.66, 23.86], [2.69, 1.59, 13.82], [-2.64, 4.65, 13.79], [-0.03, 3.06, 13.79], [3.58, 3.1, 14.52], [0.9, 1.55, 14.47], [0.88, 4.65, 14.36], [0.89, 4.66, 16.31], [3.58, 3.1, 16.38], [0.9, 1.55, 16.35], [4.47, 1.54, 16.96], [-0.89, 4.66, 16.96], [1.78, 3.11, 16.96], [1.78, 3.11, 18.86], [4.47, 1.54, 18.86], [-0.89, 4.66, 18.86], [-2.68, 4.65, 19.47], [-0.01, 3.09, 19.47], [2.68, 1.56, 19.47], [-0.04, 6.25, 13.77], [-5.35, 9.28, 13.82], [-2.73, 7.74, 13.82], [0.89, 7.76, 14.46], [-1.8, 6.22, 14.47], [-1.79, 9.32, 14.36], [-1.79, 9.31, 16.31], [0.89, 7.76, 16.34], [-1.8, 6.21, 16.35], [1.78, 6.2, 16.95], [-3.57, 9.31, 16.96], [-0.9, 7.77, 16.95], [-0.9, 7.76, 18.85], [1.78, 6.2, 18.85], [-3.58, 9.31, 18.86], [-5.36, 9.31, 19.47], [-2.7, 7.74, 19.47], [-0.01, 6.22, 19.47], [5.35, 6.25, 13.79], [0.05, 9.32, 13.77], [2.67, 7.71, 13.77], [6.27, 7.76, 14.5], [3.57, 6.2, 14.47], [3.59, 9.3, 14.36], [3.58, 9.3, 16.31], [6.27, 7.76, 16.36], [3.58, 6.2, 16.35], [7.16, 6.2, 16.96], [1.8, 9.31, 16.95], [4.47, 7.76, 16.96], [4.47, 7.76, 18.86], [7.16, 6.2, 18.86], [1.8, 9.31, 18.85], [0.01, 9.31, 19.47], [2.68, 7.74, 19.47], [5.37, 6.22, 19.47], [2.25, 3.88, 0.66], [3.57, 1.57, 0.66], [0.89, 1.55, 0.6], [-0.46, 3.87, 0.66], [3.58, 3.1, 2.87], [4.92, 0.78, 2.84], [2.23, 0.78, 2.83], [0.89, 3.11, 2.84], [-0.45, 2.33, 5.04], [-1.8, 4.66, 5.04], [0.88, 4.67, 5.02], [2.24, 2.33, 5.05], [0.89, 1.54, 7.26], [-0.45, 3.9, 7.23], [2.23, 3.87, 7.25], [3.59, 1.56, 7.24], [2.23, 0.76, 9.42], [0.88, 3.12, 9.42], [4.92, 0.76, 9.42], [0.9, 4.67, 11.72], [2.2, 2.32, 11.62], [-0.46, 2.35, 11.59], [-1.81, 4.65, 11.59], [-0.44, 8.53, 0.66], [0.89, 6.22, 0.66], [-1.8, 6.2, 0.6], [-3.15, 8.52, 0.66], [0.89, 7.76, 2.87], [2.24, 5.43, 2.83], [-0.46, 5.43, 2.83], [-1.8, 7.76, 2.83], [-3.14, 6.98, 5.05], [-4.48, 9.31, 5.05], [-1.78, 9.32, 5.02], [-0.45, 6.99, 5.05], [-1.78, 6.21, 7.26], [-3.15, 8.55, 7.24], [-0.44, 8.53, 7.26], [0.89, 6.23, 7.26], [-0.42, 5.45, 9.42], [-1.78, 7.76, 9.42], [2.23, 5.44, 9.42], [-1.79, 9.3, 11.72], [-0.36, 7.0, 11.53], [-3.11, 6.97, 11.62], [-4.48, 9.35, 11.62], [4.94, 8.53, 0.66], [6.26, 6.22, 0.66], [3.58, 6.21, 0.6], [2.22, 8.52, 0.66], [6.27, 7.76, 2.86], [7.61, 5.43, 2.83], [4.93, 5.43, 2.84], [3.58, 7.76, 2.83], [2.23, 6.98, 5.05], [0.9, 9.31, 5.05], [3.57, 9.3, 5.02], [4.92, 6.98, 5.04], [3.57, 6.22, 7.26], [2.22, 8.53, 7.26], [4.91, 8.53, 7.23], [6.28, 6.2, 7.23], [4.94, 5.44, 9.42], [3.54, 7.78, 9.42], [6.27, 7.76, 9.39], [7.61, 5.39, 9.43], [3.57, 9.32, 11.72], [4.94, 6.98, 11.59], [2.19, 7.06, 11.53], [0.86, 9.24, 11.53], [3.58, 3.1, 9.5]], "top_of_the_easiest_route_A": [[2.69, 1.55, 21.38], [2.68, 4.65, 21.38], [-0.0, 3.11, 21.38], [3.58, 3.1, 22.02], [0.89, 1.55, 22.0], [0.89, 4.65, 21.87], [0.0, 6.2, 21.38], [-0.01, 9.3, 21.38], [-2.69, 7.76, 21.38], [0.89, 7.76, 22.02], [-1.8, 6.2, 22.0], [-1.8, 9.31, 21.87], [5.37, 6.2, 21.38], [5.37, 9.3, 21.38], [2.68, 7.76, 21.38], [6.27, 7.76, 22.02], [3.58, 6.2, 22.0], [3.58, 9.31, 21.87], [0.89, 4.65, 23.93], [2.23, 2.31, 23.86], [-0.44, 2.33, 23.86], [0.88, 0.01, 23.86], [-1.8, 9.31, 23.93], [-0.46, 6.97, 23.86], [-3.12, 6.98, 23.86], [-1.8, 4.66, 23.86], [3.58, 9.31, 23.93], [4.92, 6.97, 23.86], [2.25, 6.98, 23.86], [3.57, 4.66, 23.86], [2.66, 1.54, 13.87], [-2.64, 4.64, 13.81], [-0.05, 3.04, 13.82], [3.55, 3.11, 14.46], [0.88, 1.54, 14.53], [0.83, 4.64, 14.39], [0.87, 4.64, 16.33], [3.56, 3.1, 16.35], [0.88, 1.54, 16.39], [4.45, 1.54, 16.96], [-0.91, 4.64, 16.98], [1.77, 3.1, 16.97], [1.78, 3.1, 18.86], [4.46, 1.54, 18.86], [-0.9, 4.65, 18.87], [-2.69, 4.65, 19.47], [-0.02, 3.08, 19.48], [2.67, 1.56, 19.48], [-0.05, 6.23, 13.82], [-5.43, 9.29, 13.78], [-2.72, 7.71, 13.83], [0.88, 7.74, 14.5], [-1.81, 6.2, 14.52], [-1.8, 9.3, 14.36], [-1.8, 9.3, 16.32], [0.88, 7.75, 16.37], [-1.81, 6.2, 16.38], [1.77, 6.18, 16.96], [-3.59, 9.3, 16.95], [-0.92, 7.76, 16.97], [-0.91, 7.76, 18.86], [1.78, 6.19, 18.86], [-3.59, 9.3, 18.86], [-5.37, 9.3, 19.47], [-2.71, 7.74, 19.47], [-0.02, 6.21, 19.47], [5.34, 6.24, 13.78], [0.04, 9.31, 13.82], [2.64, 7.7, 13.79], [6.25, 7.74, 14.51], [3.56, 6.16, 14.43], [3.58, 9.27, 14.39], [3.57, 9.29, 16.33], [6.25, 7.74, 16.37], [3.56, 6.18, 16.33], [7.14, 6.18, 16.98], [1.79, 9.3, 16.98], [4.45, 7.74, 16.96], [4.46, 7.75, 18.86], [7.15, 6.19, 18.87], [1.79, 9.3, 18.87], [0.0, 9.3, 19.48], [2.67, 7.74, 19.48], [5.36, 6.21, 19.48], [2.26, 3.88, 0.66], [3.58, 1.57, 0.66], [0.9, 1.56, 0.6], [-0.45, 3.88, 0.66], [3.59, 3.11, 2.85], [4.94, 0.79, 2.82], [2.25, 0.79, 2.83], [0.91, 3.11, 2.82], [-0.44, 2.35, 5.0], [-1.78, 4.67, 5.03], [0.91, 4.66, 5.04], [2.26, 2.35, 5.04], [0.93, 1.58, 7.24], [-0.42, 3.91, 7.22], [2.28, 3.89, 7.24], [3.61, 1.59, 7.26], [1.01, 3.14, 9.45], [4.94, 0.78, 9.39], [1.2, 4.62, 11.81], [2.22, 2.18, 11.72], [-0.39, 2.32, 11.6], [-1.74, 4.58, 11.6], [-0.44, 8.54, 0.66], [0.89, 6.22, 0.66], [-1.79, 6.21, 0.59], [-3.14, 8.53, 0.66], [0.9, 7.77, 2.85], [2.25, 5.44, 2.82], [-0.43, 5.44, 2.83], [-1.78, 7.77, 2.82], [-3.11, 7.0, 5.01], [-4.46, 9.32, 5.03], [-1.78, 9.33, 5.03], [-0.44, 7.01, 5.02], [-1.79, 6.24, 7.24], [-3.14, 8.56, 7.23], [-0.45, 8.55, 7.23], [0.91, 6.23, 7.19], [-0.41, 5.45, 9.4], [-1.86, 7.79, 9.44], [0.91, 7.81, 9.37], [2.21, 5.52, 9.36], [-1.86, 9.23, 11.69], [-0.38, 6.88, 11.59], [-3.03, 6.85, 11.7], [-4.44, 8.54, 10.59], [4.94, 8.54, 0.66], [6.27, 6.23, 0.66], [3.58, 6.21, 0.6], [2.23, 8.53, 0.66], [6.28, 7.77, 2.85], [7.62, 5.44, 2.83], [4.93, 5.44, 2.82], [3.59, 7.77, 2.83], [2.25, 6.98, 5.0], [0.91, 9.33, 5.04], [3.6, 9.33, 5.03], [4.94, 7.0, 5.03], [3.6, 6.22, 7.21], [2.26, 8.57, 7.22], [4.94, 8.55, 7.22], [6.31, 6.23, 7.2], [4.99, 5.51, 9.34], [3.59, 7.8, 9.42], [6.34, 7.77, 9.38], [7.66, 5.44, 9.41], [3.62, 9.26, 11.7], [4.99, 6.94, 11.55], [2.28, 7.01, 11.56], [0.85, 9.23, 11.61], [2.35, 0.88, 9.47]]}, "run_times": ["search for forms and paths on the learned potential PET-MAD, 16 runs (107 to 156 atoms): 2 to 3,156 s each on 8 vCPUs (AMD EPYC, Intel Xeon).", "search for forms and paths on the learned potential PET-MAD, 2 runs (155 to 157 atoms): 1,153 to 8,574 s each on 16 vCPUs (AMD EPYC).", "force constants on the learned potential PET-MAD, from which DFT's optimiser starts, 10 runs (155 to 156 atoms): 55 to 206 s each on 8 vCPUs (AMD EPYC, Intel Xeon).", "r²SCAN relaxations of forms, paths and saddles in the DFT code, 14 runs (155 to 156 atoms): 20 to 120 s each on one H100.", "r²SCAN single point, with a search for lower electronic states, in the DFT code, 18 runs (107 to 156 atoms): 33 to 72 s each on one H100.", "PBEsol stresses of the perfect crystal, for its lattice, in the DFT code (1 atoms): 6 s on 16 vCPUs (AMD EPYC).", "PBEsol single point, with a search for lower electronic states, in the DFT code, 5 runs (108 to 156 atoms): 20 to 48 s each on one H100.", "RPBE stresses of the perfect crystal, for its lattice, in the DFT code (1 atoms): 5 s on 16 vCPUs (AMD EPYC).", "RPBE single point, with a search for lower electronic states, in the DFT code, 5 runs (108 to 156 atoms): 21 to 29 s each on one H100.", "r²SCAN single point, with a search for lower electronic states, in the DFT code, 2 runs (108 to 156 atoms): 39 to 46 s each on one H200.", "PBEsol single point, with a search for lower electronic states, in the DFT code, 2 runs (108 to 156 atoms): 25 to 31 s each on one H200.", "RPBE single point, with a search for lower electronic states, in the DFT code, 2 runs (108 to 156 atoms): 25 to 37 s each on one H200.", "r²SCAN relaxations of forms, paths and saddles in the DFT code, 8 runs (107 to 108 atoms): 324 to 1,545 s each on 8 vCPUs (AMD EPYC 9755, Intel Xeon, Intel Xeon Platinum 8259CL).", "PBEsol single point, with a search for lower electronic states, in the DFT code, 2 runs (107 atoms): 400 to 425 s each on 8 vCPUs (AMD EPYC 9755).", "RPBE single point, with a search for lower electronic states, in the DFT code, 2 runs (107 atoms): 455 to 470 s each on 8 vCPUs (AMD EPYC 9755)."]}